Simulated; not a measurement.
{"formula": "MnSe2", "space_group": "R-3m", "property": "plasma frequency and Fermi velocity", "method": {"name": "r²SCAN+rVV10", "program": "The DFT code and BoltzTraP2 26.3.1", "known_error": "In our tests on 28 metals, its plasma frequencies missed the measured ones by 13% in the median and were mostly too high, most of all in the magnets Fe and FeSn, at 1.7 and 2.6 times the measured."}, "notes": ["BoltzTraP2 interpolated the bands from 860 irreducible k-points. The sums over the Fermi surface are at 300 K, without spin–orbit coupling. The plasma frequency is Drude's, unscreened. All electrons are taken to have one mean free path λ, which isn't calculated. Correlations that make electrons heavier are left out.", "These are the figures of the magnetic order that is given, and can change much with that order.", "The remaining notes are on the crystal's structure and ground state.", "Without a U, r²SCAN+rVV10 can turn an insulating sulfide or selenide with moments into a metal, as r²SCAN did GaV₄S₈ in our tests, though most such metals had no gap in HSE06 either.", "r²SCAN+rVV10 can give a metal moments that are too large, or that the real one lacks, and can choose the wrong order.", "r²SCAN's large moments on Mn made several metals' volumes over 5% too large in our tests."], "caution": "The crystal's structure or ground state is in some doubt; see the notes after the results.", "values": {"plasma_frequency_eV": 1.96, "rms_fermi_velocity_1e5_m_per_s": 3.56, "resistivity_times_mean_free_path_1e-16_ohm_m2": 48.0, "lowest_plasma_frequency_eV": 1.71, "highest_plasma_frequency_eV": 2.07, "resistivity_times_mean_free_path_along_best_axis_1e-16_ohm_m2": 43.2, "resistivity_times_mean_free_path_along_worst_axis_1e-16_ohm_m2": 61.8, "spin_polarisation_of_current_percent": 98}, "structure": {"cell": {"a": 3.541, "c": 17.803}, "sites": [["Mn", "3a", 0, 0, 0], ["Se", "6c", "1/3", "-1/3", 0.4121]], "relaxed_in": "r²SCAN+rVV10", "starting_structure": "a guess, made by putting other elements into another crystal's structure, and relaxing or resizing it with learned potentials"}, "ground_state": {"method": "r²SCAN+rVV10", "program": "dft", "energy_above_hull_meV_per_atom": 6, "magnetic_order": "ferromagnetic"}, "notes_on_the_results": {"notes": ["The plasma frequency is 2.07 eV in the ab plane and 1.71 along c, with a root mean square of 1.96.", "The resistivity times λ is 43.2 × 10⁻¹⁶ Ω m² in the ab plane and 61.8 along c, with a harmonic mean of 48.0.", "The mean plasma frequency is 1.95 eV for the majority spin and 0.18 eV for the minority spin, which add in squares. In these sums the two spins have 0.24 and 0.01 states per eV and atom, with root-mean-square velocities of 3.59 and 2.13 × 10⁵ m/s. With one relaxation time, the current's spin polarisation is 98%, in favour of the majority spin.", "The remaining notes are on the crystal's structure and ground state.", "The crystal's relaxation moved far from the starting structure.", "The crystal lies 6 meV per atom above another structure of this formula, one built by analogy with a form of VSe₂, in space group P-3m1."]}, "run_times": {"this_property": ["r²SCAN+rVV10 single point with band energies, 3 runs (3 atoms, 3,249 k-points, spin-polarised): from 20 s (bands at 323 k-points) to 27 s (bands at 320 k-points) on 16 vCPUs (AMD EPYC), summing to 68 s.", "BoltzTraP2, band interpolation and Boltzmann transport, 2 runs (3 atoms, 8 bands): 8 s (323 irreducible k-points) and 10 s (860 irreducible k-points) on 4 vCPUs (AMD EPYC).", "Together these used 19 vCPU-minutes."]}}